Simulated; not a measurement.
{"title": "Diffusion of Ag through C49 TiSi₂, as an interstitial", "series": ["Ag in silicides, between the sites", "Guests in C49 TiSi₂, between the sites"], "method": "Plane-wave PAW DFT in our DFT code, in a neutral periodic cell of the ideal crystal, of fixed size, at 0 K, with no zero-point energy or spin–orbit coupling. The learned potential PET-OMat-S 1.0 proposed starting structures, and gives none of the values. r²SCAN relaxed them with quicker settings: a 2×2×2 k-mesh, a smearing of 0.2 eV, coarser grids, larger cores for a host's late metals, and plane waves that fade out around 390 eV. r²SCAN's energies are single points at those structures, on a 5×5×5 mesh (interpolated from a coarser one) with that cutoff at 450 eV and a search for lower electronic and magnetic states, and are extrapolated from a smearing of 0.1 eV to none. PBEsol, RPBE and optB86b-vdW gave single points on the coarse mesh, with spin only where r²SCAN has moments and with those structures stretched to each one's own lattice, and take r²SCAN's correction for the mesh.", "search": "The potential found 18 forms and tried 90 paths between them. r²SCAN then made 20 relaxations, screened the saddles that could matter by single points, and made 14 climbing-image elastic bands, from bent starts. No saddle's vibrations were calculated. The search lets the guest push out a host atom that stays near, but adds no other defect to the ideal crystal. This is diffusion through the perfect lattice, while in a real film grain boundaries are often much faster.", "definitions": "The migration barrier is the highest saddle of the lowest path found on which the guest can travel without end, over the defect's lowest form. The highest saddle over the guest's own element is the solution energy plus the barrier. The guest comes from face-centred cubic Ag. A relaxation volume is by how much the defect would swell the crystal at a fixed shape (which the bulk modulus also assumes), and directions are on the conventional cell's three axes.", "known_errors": "Interstitials' barriers in compounds haven't been checked against measurements. In tests, a final mesh 1.6 times as dense moved 9 barriers by 0.01 eV on average (0.4% of their size, and 0.03 eV at most), and 21 vacancies' formation energies by 0.03 eV on average (1.4% of their size, and 0.13 eV at most). Cells of twice the size moved 14 barriers by 0.09 eV on average (3.0% of their size, and 0.39 eV at most), and 12 vacancies' formation energies by 0.07 eV on average (2.3% of their size, and 0.29 eV at most). VASP in our DFT code's place moved 7 barriers by 0.01 eV on average (0.3% of their size, and 0.02 eV at most), and 4 vacancies' formation energies by 0.01 eV on average (0.3% of their size, and 0.02 eV at most). The search can miss a lower path or form. Of 53 routes that a test searched again, twice as hard and with other potentials, 4 ended with a saddle or a resting form over 0.1 eV lower, and 2 with one that much higher, by up to 23% of the barrier. ", "host": {"name": "C49 TiSi₂", "structure": "ZrSi₂ type (C49)", "space_group": "Cmcm (63)", "r²SCAN lattice constants, Å": [3.527, 13.514, 3.565], "r²SCAN bulk modulus, GPa": 139, "supercell": "120 sites, at least 13.2 Å from their images", "formation energy, eV per atom": {"r²SCAN": -0.55, "PBEsol": -0.67, "RPBE": -0.52, "optB86b-vdW": -0.57}, "r²SCAN mean Bader charges, e": {"Ti": 1.25, "Si": -0.62}, "r²SCAN chemical potentials, in eV from the pure elements'": {"Ti-rich (where Si vacancies cost nothing)": {"Ti": -0.25, "Si": -0.71}, "Si-rich": {"Ti": -1.66, "Si": 0.0}}}, "values": {"migration barrier, eV": {"r²SCAN": 1.59, "PBEsol": 1.64, "RPBE": 1.47, "optB86b-vdW": 1.55}, "solution energy, eV": {"r²SCAN": 4.73, "PBEsol": 4.59, "RPBE": 4.48, "optB86b-vdW": 4.53}, "highest saddle over the guest's own element, eV": {"r²SCAN": 6.32, "PBEsol": 6.23, "RPBE": 5.95, "optB86b-vdW": 6.08}, "directions": "That barrier is for travel within the (0 1 0) plane or any equivalent.", "migration barrier in all three dimensions (an upper bound), eV": {"r²SCAN": 2.5, "PBEsol": 2.49, "RPBE": 2.19, "optB86b-vdW": 2.19}, "agreement": "r²SCAN, PBEsol, RPBE and optB86b-vdW put the migration barrier from 1.47 to 1.64 eV, a spread of 11% of r²SCAN's value."}, "rates": {"about": "Each is log₁₀ of a rate in s⁻¹, as ν exp(−E/kT) with that functional's energy. ν is 5.6 THz, the frequency in a sine-shaped well of the limiting hop's r²SCAN height, length and mass. That leaves out the entropy and the number of equivalent hops, which can add two or more decades, and an error of 0.1 eV is 0.75 decades at 400 °C.", "one interstitial's passages over the highest saddle": {"100 °C": {"r²SCAN": -8.7, "PBEsol": -9.5, "RPBE": -7.1, "optB86b-vdW": -8.2}, "400 °C": {"r²SCAN": 0.8, "PBEsol": 0.4, "RPBE": 1.8, "optB86b-vdW": 1.1}, "800 °C": {"r²SCAN": 5.3, "PBEsol": 5.0, "RPBE": 5.9, "optB86b-vdW": 5.4}}}, "the lowest form, in r²SCAN": {"form": "The guest lies off the sites, 1.84 Å from the nearest.", "guest's nearest atoms' distances, Å": {"Si": [2.26, 2.29, 2.29, 2.31, 2.31], "Ti": [2.8, 2.85, 2.85, 2.85, 2.85]}, "guest's Bader charge, e": -1.7, "guest's Bader volume, Å³": 18.2, "guest's moment, μB": 0.0, "relaxation volume, Å³": 28.5, "atoms around the guest (x y z from it, Å)": "Si 0.00 2.26 0.00; Si 2.15 -0.80 0.00; Si -2.15 -0.80 0.00; Si 0.00 -0.82 2.15; Si 0.00 -0.82 -2.15; Ti 0.00 -2.80 0.00; Ti 1.79 1.24 1.83; Ti 1.79 1.24 -1.83; Ti -1.79 1.24 1.83; Ti -1.79 1.24 -1.83"}, "the highest saddle, in r²SCAN": {"on a hop in which": "an atom of Si moves 1.94 Å and an atom of Si moves 1.93 Å", "guest's nearest atoms' distances, Å": {"Si": [2.36, 2.38, 2.39, 2.61, 2.62, 2.95, 3.01], "Ti": [2.66, 2.66, 2.89, 2.9]}, "guest's Bader charge, e": -0.76, "guest's Bader volume, Å³": 16.3, "guest's moment, μB": 0.0, "relaxation volume, Å³": 29.2, "atoms around the guest (x y z from it, Å)": "Si 1.65 -0.03 1.69; Si -2.13 0.65 -0.84; Si -0.84 -0.69 -2.13; Si 1.63 -0.02 -2.04; Si -2.03 -0.02 1.66; Ti 1.60 -2.11 -0.25; Ti -0.27 2.08 1.65; Ti -0.26 2.00 -2.08; Ti -2.06 -2.02 -0.24; Si 1.49 2.53 -0.22; Si -0.23 -2.58 1.54; Si 3.29 -0.02 -0.21; Si -0.23 -0.01 3.35; Si -1.99 2.86 -0.20"}, "path": {"about": "Energies here are r²SCAN's with the quicker settings, over form A, which is the lowest with the final ones. These hops can be repeated without end, and each round advances the guest by 3.57 Å along [0 0 1] on average.", "forms": {"A": {"energy, eV": 0.0, "form": "The guest lies off the sites, 1.84 Å from the nearest."}, "B": {"energy, eV": 0.2, "form": "The guest is on a site of Si, 0.26 Å from its centre. An atom of Si (2.3 Å from the guest) lies off the sites, 2.19 Å from an atom of Si."}, "C": {"energy, eV": 0.2, "form": "The guest is on a site of Si, 0.27 Å from its centre. An atom of Si (2.3 Å from the guest) lies off the sites, 2.19 Å from an atom of Si."}}, "hops": [{"from": "A", "to": "B", "in which": "the guest moves 1.8 Å and an atom of Si moves 1.74 Å", "top, eV": 1.17}, {"from": "B", "to": "C", "in which": "an atom of Si moves 1.94 Å and an atom of Si moves 1.93 Å", "top, eV": 1.59}, {"from": "C", "to": "B", "in which": "an atom of Si moves 1.94 Å and an atom of Si moves 1.93 Å", "top, eV": 1.59}, {"from": "B", "to": "A", "in which": "the guest moves 1.8 Å and an atom of Si moves 1.74 Å", "top, eV": 1.17}]}, "run_times": ["r²SCAN relaxation of the perfect supercell, in our DFT code (120 atoms): 64 s on 16 vCPUs (AMD EPYC).", "r²SCAN single points at the full cutoff, on the fine mesh with a search for lower electronic states, and on the coarse mesh, in our DFT code, 6 runs (120 to 121 atoms): 27 to 36 s each on one H100.", "single points in PBEsol, RPBE, optB86b-vdW, in our DFT code, 2 runs (120 to 121 atoms): 9 to 34 s each on one H100.", "relaxations of a reference crystal or molecule in each functional, in our DFT code, 8 runs (1 to 8 atoms): 6 to 66 s each on 8 vCPUs (AMD EPYC, Intel Xeon).", "a search for forms and paths with the learned potential PET-OMat-S 1.0, which only proposes structures, 2 runs (121 atoms): 1,456 to 1,546 s each on 8 vCPUs (AMD EPYC, Intel Xeon).", "a stretch of the search for the lowest path, which is many r²SCAN relaxations and elastic bands, in our DFT code (121 atoms): 368 s on one H100."]}